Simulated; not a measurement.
{"series": "4 layers of BN, stacked as Ab Bc Ab Bc", "what_changes": "the vertical field", "about": "These values are gathered from the members' own records, and the series may have further members that aren't given here. A pair of members is compared in the methods that have both. The methods disagree on it if two put it in opposite orders, each by more than any stated margin, and it's otherwise too close to tell if one is within that margin. Signs are counted likewise. A percentage is null where the mean size is within the margin. Agreement between methods doesn't show that they're right.", "quantities": [{"quantity": "the gap in the stack, in eV", "methods_and_checks": ["Plane-wave PAW DFT in VASP, for free-standing layers with static nuclei, each in its method's own structure. Any values in HSE06 or the RPA are instead single points on the r²SCAN+rVV10 structures. Each layer's type of structure is assumed, and it may never have been made in that form. A stacking's letters are its planes' sites from the bottom, with capitals for the anions and a space between layers. A step is the electrostatic potential in the vacuum above less that below. The response to a field wasn't checked against measurements. The atoms are held."], "members": [{"member": "−2 V/nm", "LDA": 3.689}, {"member": "−1 V/nm", "LDA": 3.976}, {"member": "−0.4 V/nm", "r²SCAN+rVV10": 4.862, "rev-vdW-DF2": 4.236, "LDA": 4.122}, {"member": "0 V/nm", "r²SCAN+rVV10": 4.941, "rev-vdW-DF2": 4.314, "LDA": 4.2, "HSE06": 5.678}, {"member": "+0.4 V/nm", "r²SCAN+rVV10": 4.942, "rev-vdW-DF2": 4.325, "LDA": 4.215}, {"member": "+1 V/nm", "r²SCAN+rVV10": 4.837, "rev-vdW-DF2": 4.229, "LDA": 4.129}, {"member": "+2 V/nm", "LDA": 3.901}], "agreement": {"margin": 0.003, "all methods": {"on_each_member's_sign": {"agree": 4, "disagree": 0}, "on_each_pair's_order": {"agree": 4, "disagree": 1, "too_close_to_tell": 1}}, "r²SCAN+rVV10 against LDA": {"on_each_member's_sign": {"agree": 4, "disagree": 0}, "on_each_pair's_order": {"agree": 4, "disagree": 1, "too_close_to_tell": 1}, "mean_difference": 0.729, "mean_absolute_difference_as_percent_of_the_mean_size": 17.5, "mean_absolute_difference_in_changes_between_members_as_percent_of_their_mean_size": 32.0}, "rev-vdW-DF2 against LDA": {"on_each_member's_sign": {"agree": 4, "disagree": 0}, "on_each_pair's_order": {"agree": 5, "disagree": 1}, "mean_difference": 0.11, "mean_absolute_difference_as_percent_of_the_mean_size": 2.6, "mean_absolute_difference_in_changes_between_members_as_percent_of_their_mean_size": 13.1}}}]}